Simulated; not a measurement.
{"series": "Adsorption of the compounds M(NMe2)4 on Si(111), with one H on each top Si atom", "what_changes": "the central atom M", "about": "These values are gathered from the members' own records, and the series may have further members that aren't given here. A pair of members is compared in the methods that have both. The methods disagree on it if two put it in opposite orders, each by more than any stated margin, and it's otherwise too close to tell if one is within that margin. Signs are counted likewise. A percentage is null where the mean size is within the margin. Agreement between methods doesn't show that they're right.", "quantities": [{"quantity": "adsorption energy, in eV", "methods_and_checks": ["Plane-wave PAW DFT, with one adsorbate in a periodic slab's cell. A learned potential proposed the poses, r²SCAN+rVV10 relaxed the best, and the other functionals took its lowest structure, which they relaxed again on metals and left as it was elsewhere, so another form may be lower in them. Each value is for the lowest structure found in which the adsorbate stays whole, counted from the clean slab and the free adsorbate, and is negative for binding. A member that reacted in every start, or in effect in its lowest structure, is missing. Reactions weren't searched for and no barrier was calculated, so a member with no remark on a lower product may be only metastable too. Members can also differ in their cell, as each one's coverage shows, and unlike surfaces in their slab's thickness and in how fully they're ended."], "members": [{"member": "Ti(NMe2)4", "note": "0.9 per nm²; no bond to the surface; its class is unchecked against measurements", "r²SCAN+rVV10": -0.53, "rev-vdW-DF2": -0.52, "RPBE-D3": -0.55, "HSE06-D3": -0.68, "ωB97M-V": -0.66}, {"member": "Zr(NMe2)4", "note": "0.9 per nm²; no bond to the surface; its class is unchecked against measurements", "r²SCAN+rVV10": -0.59, "rev-vdW-DF2": -0.59, "RPBE-D3": -0.62, "HSE06-D3": -0.78, "ωB97M-V": -0.73}, {"member": "Sn(NMe2)4", "note": "0.9 per nm²; no bond to the surface; its class is unchecked against measurements", "r²SCAN+rVV10": -0.53, "rev-vdW-DF2": -0.54, "RPBE-D3": -0.53, "HSE06-D3": -0.71, "ωB97M-V": -0.67}], "agreement": {"margin": 0.05, "all methods": {"on_each_member's_sign": {"agree": 3, "disagree": 0}, "on_each_pair's_order": {"agree": 1, "disagree": 0, "too_close_to_tell": 2}}, "rev-vdW-DF2 against r²SCAN+rVV10": {"on_each_member's_sign": {"agree": 3, "disagree": 0}, "on_each_pair's_order": {"agree": 1, "disagree": 0, "too_close_to_tell": 2}, "mean_difference": 0.0, "mean_absolute_difference_as_percent_of_the_mean_size": 1.2, "mean_absolute_difference_in_changes_between_members_as_percent_of_their_mean_size": null}, "RPBE-D3 against r²SCAN+rVV10": {"on_each_member's_sign": {"agree": 3, "disagree": 0}, "on_each_pair's_order": {"agree": 2, "disagree": 0, "too_close_to_tell": 1}, "mean_difference": -0.0167, "mean_absolute_difference_as_percent_of_the_mean_size": 3.0, "mean_absolute_difference_in_changes_between_members_as_percent_of_their_mean_size": null}, "HSE06-D3 against r²SCAN+rVV10": {"on_each_member's_sign": {"agree": 3, "disagree": 0}, "on_each_pair's_order": {"agree": 2, "disagree": 0, "too_close_to_tell": 1}, "mean_difference": -0.173, "mean_absolute_difference_as_percent_of_the_mean_size": 31.5, "mean_absolute_difference_in_changes_between_members_as_percent_of_their_mean_size": null}, "ωB97M-V against r²SCAN+rVV10": {"on_each_member's_sign": {"agree": 3, "disagree": 0}, "on_each_pair's_order": {"agree": 2, "disagree": 0, "too_close_to_tell": 1}, "mean_difference": -0.137, "mean_absolute_difference_as_percent_of_the_mean_size": 24.8, "mean_absolute_difference_in_changes_between_members_as_percent_of_their_mean_size": null}}}]}